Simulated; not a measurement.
{"formula": "InSnS3", "space_group": "P-31m", "property": "Bader charges", "method": {"name": "r²SCAN+rVV10, with Bader's analysis of the density", "program": "our DFT code", "known_error": "In our tests on over 100 crystals, our DFT code's and VASP's mean charges of an element differed by 0.01 e in the median, and by about 0.3 e at most, in perchlorates, where our DFT code's match a calculation with all the electrons."}, "notes": ["A Bader charge is not an oxidation state: in a salt it's usually smaller, and in an alloy it also counts how the atoms share the space.", "Our own script averages the atoms' charges, and gives any maximum of the density on a bond between two like atoms of a non-metal or metalloid to those atoms.", "The values leave out spin–orbit coupling."], "caution": "The crystal's structure or ground state is in some doubt; see the notes after the results.", "structure": {"cell": {"a": 6.499, "c": 6.715}, "sites": [["In", "2c", "1/3", "2/3", 0], ["Sn", "2e", 0, 0, 0.1982], ["S", "6k", 0.3683, 0, 0.2547]], "relaxed_in": "r²SCAN+rVV10", "starting_structure": "a guess, made by putting other elements into a structure that a learned potential had relaxed, and scaling its cell"}, "values": {"mean_charges_e": {"In": 1.38, "Sn": 1.14, "S": -0.84}, "mean_basin_volumes_Å3": {"In": 15.8, "Sn": 20.4, "S": 28.9}}, "ground_state": {"method": "r²SCAN+rVV10", "program": "our DFT code", "energy_above_hull_meV_per_atom": 156, "magnetic_order": "none"}, "notes_on_the_results": {"notes": ["The remaining notes are on the crystal's structure and ground state.", "At its size, the gap in r²SCAN+rVV10 is typically 20 to 40% too narrow, by our tests, and can be under half the real one."]}, "run_times": {"this_property": ["Our DFT code, r²SCAN+rVV10 single point with Bader charges (10 atoms, 192 k-points): 22 s on 4 vCPUs (AMD EPYC)."]}}